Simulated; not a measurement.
{"formula": "Sc4Pd15In", "space_group": "P4/mmm", "property": "orbital make-up of the electronic states", "method": {"name": "r²SCAN, with Löwdin's projections of the states", "program": "our DFT code", "known_error": "In our tests on 61 crystals, our DFT code and VASP agreed within 0.05 eV on a centre and 1 point on a share nine times in ten, but another choice of orbitals often changes a share by 10 to 60% of itself, and typically moves a centre by 0.1 eV, or by 0.3 for an early metal's d and 0.7 for a metal's p."}, "notes": ["Our DFT code projects the states on free atoms' orbitals, made orthogonal by Löwdin's method, and our own script averages over energy, so counts and shares are approximate.", "A shell's centre is the mean energy of the middle 80% of its filled states, over all its element's atoms, and its marks are the means around their 10% and 90% points. Its count includes its share of the bonds, so a formally empty shell has one too.", "Energies are from the Fermi level, and states are counted down to −12 eV, or −17 for Sc 3d, In 5s and In 5p. A shell may have gaps between its marks, so its centre is a mean and needn't be a level. Weight in a distant band can pull a mark far out, and the centre too.", "Densities of states are of both spins, and are converged to about 5%, except beside narrow peaks and in dips. Those at the Fermi level are averaged over about 0.1 eV, so beside a steep edge they take in its tail.", "The rest of the states lies in shells that aren't named, such as most elements' outer s, or in no orbital, as between the atoms. Most metals' empty p shells aren't projected on, so their neighbours' counts and shares take in part of that weight.", "The d shell of Sc is wide enough to take in part of the neighbours' states, so its weight in the filled states and at the Fermi level can be too high.", "These states are calculated without spin–orbit coupling, which would split In 5p."], "structure": {"cell": {"a": 3.975, "c": 19.938}, "sites": [["Sc", "2g", 0, 0, 0.2005], ["Sc", "2g", 0, 0, 0.4006], ["Pd", "1c", 0.5, 0.5, 0], ["Pd", "2e", 0, 0.5, 0.5], ["Pd", "2h", 0.5, 0.5, 0.2015], ["Pd", "2h", 0.5, 0.5, 0.4002], ["Pd", "4i", 0, 0.5, 0.1019], ["Pd", "4i", 0, 0.5, 0.301], ["In", "1a", 0, 0, 0]], "relaxed_in": "r²SCAN", "starting_structure": "a guess, made by putting other elements into another crystal's structure, and relaxing or resizing it with learned potentials"}, "values": {"filled_shells": {"Sc 3d": {"electrons_per_atom": 1.7, "centre_eV": -2.56, "lower_mark_eV": -4.5, "upper_mark_eV": -0.4}, "Pd 4d": {"electrons_per_atom": 9.3, "centre_eV": -2.67, "lower_mark_eV": -4.3, "upper_mark_eV": -0.9}, "In 5s": {"electrons_per_atom": 1.2, "centre_eV": -5.59, "lower_mark_eV": -7.8, "upper_mark_eV": -0.5}, "In 5p": {"electrons_per_atom": 1.9, "centre_eV": -3.69, "lower_mark_eV": -5.5, "upper_mark_eV": -1.1}}, "states_at_the_fermi_level_per_eV_per_atom": 0.62, "mean_states_per_eV_per_atom_in_ranges_from_the_fermi_level": {"−1.5 to 0 eV": 1.11, "−0.3 to 0 eV": 0.94, "0 to 0.3 eV": 0.35, "0 to 1.5 eV": 0.18}, "shares_at_the_fermi_level_percent": {"Pd 4d": 65, "Sc 3d": 12, "In 5p": 1, "In 5s": 1, "the rest": 20}, "states_at_the_fermi_level_per_eV_per_atom_of_its_element": {"Sc 3d": 0.39, "Pd 4d": 0.54, "In 5s": 0.16, "In 5p": 0.18}}, "ground_state": {"method": "r²SCAN", "program": "our DFT code", "energy_above_hull_meV_per_atom": 3, "magnetic_order": "none"}, "notes_on_the_results": {"notes": ["Within 1.5 eV of the Fermi level the density of states, per eV and atom and averaged over about 0.1 eV, is highest (2.05) at the lower end of that range. Within 1.5 eV of the Fermi level it is lowest (0.094) at +1.05 eV."]}, "run_times": {"this_property": ["Our DFT code, r²SCAN single point with density of states (20 atoms, 243 k-points, 1,156-point k-mesh for the density of states): 51 s on 16 vCPUs (AMD EPYC)."]}}